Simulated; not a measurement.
{"formula": "FrAu2As", "space_group": "Cmcm", "property": "Bader charges", "method": {"name": "r²SCAN+rVV10, with Bader's analysis of the density", "program": "our DFT code", "known_error": "In our tests on over 100 crystals, our DFT code's and VASP's mean charges of an element differed by 0.01 e in the median, and by about 0.3 e at most, in perchlorates, where our DFT code's match a calculation with all the electrons."}, "notes": ["A Bader charge is not an oxidation state: in a salt it's usually smaller, and in an alloy it also counts how the atoms share the space.", "Our own script averages the atoms' charges, and gives any maximum of the density on a bond between two like atoms of a non-metal or metalloid to those atoms.", "The values leave out spin–orbit coupling.", "The remaining notes are on the crystal's structure and ground state.", "Nearly all the compounds of Fr from which the hull is built are copies of like elements' compounds, so a missing competing phase is likelier than usual."], "caution": "The crystal's structure or ground state is in some doubt; see the notes after the results.", "values": {"mean_charges_e": {"Fr": 0.8, "Au": -0.37, "As": -0.07}, "mean_basin_volumes_Å3": {"Fr": 41.4, "Au": 33.1, "As": 24.0}}, "structure": {"cell": {"a": 4.738, "b": 14.802, "c": 7.498}, "sites": [["Fr", "4c", 0, 0.3618, 0.25], ["Au", "4a", 0, 0, 0], ["Au", "4c", 0, 0.6479, 0.25], ["As", "4c", 0, 0.1071, 0.25]], "relaxed_in": "r²SCAN+rVV10", "starting_structure": "a guess, made by putting other elements into another crystal's structure, with its cell estimated from like compounds, by learned potentials and a fit to DFT's volumes"}, "ground_state": {"method": "r²SCAN+rVV10", "program": "our DFT code", "energy_above_hull_meV_per_atom": 19, "magnetic_order": "none"}, "notes_on_the_results": {"notes": ["The remaining notes are on the crystal's structure and ground state.", "At its size, the gap in r²SCAN+rVV10 is typically 20 to 40% too narrow, by our tests, and can be under half the real one."]}, "run_times": {"this_property": ["Our DFT code, r²SCAN+rVV10 single point with Bader charges (8 atoms, 144 k-points): 53 s on 4 vCPUs (Intel Xeon)."]}}